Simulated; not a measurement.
{"series": "Adsorption of compounds of Hf on fluorinated monoclinic HfO₂(001), with 7.6 bridging F per nm²", "what_changes": "the ligands", "about": "These values are gathered from the members' own records, and the series may have further members that aren't given here. A pair of members is compared in the methods that have both. The methods disagree on it if two put it in opposite orders, each by more than any stated margin, and it's otherwise too close to tell if one is within that margin. Signs are counted likewise. A percentage is null where the mean size is within the margin. Agreement between methods doesn't show that they're right.", "quantities": [{"quantity": "adsorption energy, in eV", "methods_and_checks": ["Plane-wave PAW DFT, with one adsorbate in a periodic slab's cell. A learned potential proposed the poses, r²SCAN+rVV10 relaxed the best, and the other functionals took its lowest structure, which they relaxed again on metals and left as it was elsewhere, so another form may be lower in them. Each value is for the lowest structure found in which the adsorbate stays whole, counted from the clean slab and the free adsorbate, and is negative for binding. A member that reacted in every start, or in effect in its lowest structure, is missing. Reactions weren't searched for and no barrier was calculated, so a member with no remark on a lower product may be only metastable too. Members can also differ in their cell, as each one's coverage shows, and unlike surfaces in their slab's thickness and in how fully they're ended."], "members": [{"member": "HfCl4", "note": "0.9 per nm²; Hf bonded to the surface's O at 2.06 Å; counted from a metastable form of the clean slab; its class is unchecked against measurements", "r²SCAN+rVV10": -2.53, "rev-vdW-DF2": -2.06, "RPBE-D3": -1.71, "HSE06-D3": -2.67, "ωB97M-V": -2.69}, {"member": "Hf(NMe2)4", "note": "0.9 per nm²; Hf bonded to the surface's O at 2.16 Å; counted from a metastable form of the clean slab; its class is unchecked against measurements", "r²SCAN+rVV10": -3.54, "rev-vdW-DF2": -2.82, "RPBE-D3": -2.67, "HSE06-D3": -3.55, "ωB97M-V": -3.87}, {"member": "HfCp(NMe2)3", "note": "0.9 per nm²; N bonded to the surface's Hf at 2.23 Å; counted from a metastable form of the clean slab; its class is unchecked against measurements", "r²SCAN+rVV10": -2.31, "rev-vdW-DF2": -1.64, "RPBE-D3": -1.43, "HSE06-D3": -2.36, "ωB97M-V": -2.7}], "agreement": {"margin": 0.05, "all methods": {"on_each_member's_sign": {"agree": 3, "disagree": 0}, "on_each_pair's_order": {"agree": 2, "disagree": 0, "too_close_to_tell": 1}}, "rev-vdW-DF2 against r²SCAN+rVV10": {"on_each_member's_sign": {"agree": 3, "disagree": 0}, "on_each_pair's_order": {"agree": 3, "disagree": 0}, "mean_difference": 0.62, "mean_absolute_difference_as_percent_of_the_mean_size": 22.2, "mean_absolute_difference_in_changes_between_members_as_percent_of_their_mean_size": 20.3}, "RPBE-D3 against r²SCAN+rVV10": {"on_each_member's_sign": {"agree": 3, "disagree": 0}, "on_each_pair's_order": {"agree": 3, "disagree": 0}, "mean_difference": 0.857, "mean_absolute_difference_as_percent_of_the_mean_size": 30.7, "mean_absolute_difference_in_changes_between_members_as_percent_of_their_mean_size": 4.9}, "HSE06-D3 against r²SCAN+rVV10": {"on_each_member's_sign": {"agree": 3, "disagree": 0}, "on_each_pair's_order": {"agree": 3, "disagree": 0}, "mean_difference": -0.0667, "mean_absolute_difference_as_percent_of_the_mean_size": 2.4, "mean_absolute_difference_in_changes_between_members_as_percent_of_their_mean_size": 10.6}, "ωB97M-V against r²SCAN+rVV10": {"on_each_member's_sign": {"agree": 3, "disagree": 0}, "on_each_pair's_order": {"agree": 2, "disagree": 0, "too_close_to_tell": 1}, "mean_difference": -0.293, "mean_absolute_difference_as_percent_of_the_mean_size": 10.5, "mean_absolute_difference_in_changes_between_members_as_percent_of_their_mean_size": 18.7}}}]}